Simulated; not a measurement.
{"series": "Adsorption of the metal carbonyls on bare monoclinic HfO₂(-111)", "what_changes": "the metal", "about": "These values are gathered from the members' own records, and the series may have further members that aren't given here. A pair of members is compared in the methods that have both. The methods disagree on it if two put it in opposite orders, each by more than any stated margin, and it's otherwise too close to tell if one is within that margin. Signs are counted likewise. A percentage is null where the mean size is within the margin. Agreement between methods doesn't show that they're right.", "quantities": [{"quantity": "adsorption energy, in eV", "methods_and_checks": ["Plane-wave PAW DFT, with one adsorbate in a periodic slab's cell. A learned potential proposed the poses, r²SCAN+rVV10 relaxed the best, and the other functionals took its lowest structure, which they relaxed again on metals and left as it was elsewhere, so another form may be lower in them. Each value is for the lowest structure found in which the adsorbate stays whole, counted from the clean slab and the free adsorbate, and is negative for binding. A member that reacted in every start, or in effect in its lowest structure, is missing. Reactions weren't searched for and no barrier was calculated, so a member with no remark on a lower product may be only metastable too. Members can also differ in their cell, as each one's coverage shows, and unlike surfaces in their slab's thickness and in how fully they're ended."], "members": [{"member": "Cr(CO)6", "note": "0.8 per nm²; O bonded to the surface's Hf at 2.18 Å; its class is unchecked against measurements", "r²SCAN+rVV10": -1.58, "rev-vdW-DF2": -1.08, "RPBE-D3": -0.62, "HSE06-D3": -1.58, "ωB97M-V": -1.36}, {"member": "Mo(CO)6", "note": "0.8 per nm²; O bonded to the surface's Hf at 2.19 Å; its class is unchecked against measurements", "r²SCAN+rVV10": -1.53, "rev-vdW-DF2": -1.05, "RPBE-D3": -0.64, "HSE06-D3": -1.61, "ωB97M-V": -1.34}, {"member": "W(CO)6", "note": "0.8 per nm²; O bonded to the surface's Hf at 2.17 Å; its class is unchecked against measurements", "r²SCAN+rVV10": -1.52, "rev-vdW-DF2": -1.02, "RPBE-D3": -0.53, "HSE06-D3": -1.61, "ωB97M-V": -1.4}], "agreement": {"margin": 0.05, "all methods": {"on_each_member's_sign": {"agree": 3, "disagree": 0}, "on_each_pair's_order": {"agree": 0, "disagree": 1, "too_close_to_tell": 2}}, "rev-vdW-DF2 against r²SCAN+rVV10": {"on_each_member's_sign": {"agree": 3, "disagree": 0}, "on_each_pair's_order": {"agree": 1, "disagree": 0, "too_close_to_tell": 2}, "mean_difference": 0.493, "mean_absolute_difference_as_percent_of_the_mean_size": 32.0, "mean_absolute_difference_in_changes_between_members_as_percent_of_their_mean_size": null}, "RPBE-D3 against r²SCAN+rVV10": {"on_each_member's_sign": {"agree": 3, "disagree": 0}, "on_each_pair's_order": {"agree": 1, "disagree": 0, "too_close_to_tell": 2}, "mean_difference": 0.947, "mean_absolute_difference_as_percent_of_the_mean_size": 61.3, "mean_absolute_difference_in_changes_between_members_as_percent_of_their_mean_size": null}, "HSE06-D3 against r²SCAN+rVV10": {"on_each_member's_sign": {"agree": 3, "disagree": 0}, "on_each_pair's_order": {"agree": 0, "disagree": 0, "too_close_to_tell": 3}, "mean_difference": -0.0567, "mean_absolute_difference_as_percent_of_the_mean_size": 3.7, "mean_absolute_difference_in_changes_between_members_as_percent_of_their_mean_size": null}, "ωB97M-V against r²SCAN+rVV10": {"on_each_member's_sign": {"agree": 3, "disagree": 0}, "on_each_pair's_order": {"agree": 0, "disagree": 0, "too_close_to_tell": 3}, "mean_difference": 0.177, "mean_absolute_difference_as_percent_of_the_mean_size": 11.4, "mean_absolute_difference_in_changes_between_members_as_percent_of_their_mean_size": null}}}]}